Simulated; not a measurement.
{"material": "amorphous SiO₂ on Si₀.₅Ge₀.₅(001), slab 2 of 3", "what": "A dielectric film's permittivity, and the inverse capacitance of its ideal interface, calculated in r²SCAN+rVV10", "check_against_measurements": "Neither the interface capacitance nor the permittivity was checked against measurements on such a channel. On six capacitors the same method's interface capacitance failed its check, doing worse than guessing. So it is only this model interface's, and shouldn't be taken for a real device's.", "starting_cell": "A slab has 19 Å of the channel, at r²SCAN's lattice from VASP, under 14 Å of the insulator, in a cell of 62 Å² with vacuum on both sides. Hydrogen closes the channel's back, and one of its deep planes is held. An ordered cell stands in for Si₀.₅Ge₀.₅. The film is one small network of tetrahedra, which stands in for the glass but repeats with the cell. Its own bonds all join a cation to an anion, hydrogen closes its top, and the interface is abrupt, with no interlayer. By our own rule, the channel's 8 cut bonds go to the film's anions. 16 networks were annealed by switching bonds under a model of springs. The learned potential PET-MAD relaxed 12 of low energy, of which 12 kept their bonds. r²SCAN in our DFT code (PAW, 500 eV) relaxed the lowest 3 of those to 0.04 eV/Å. The runs that made it aren't among those below.", "relaxation": "r²SCAN+rVV10 in our DFT code relaxed that cell again, to 0.01 eV/Å, on r²SCAN's lattice, at which it leaves the channel in slight tension (about 0.6% in Ge), with no spin and with only its lowest 3 Å held. No atom moved more than 0.38 Å. It wasn't searched for unstable modes.", "warnings": ["The channel is only about 2 to 3 nm thick, so it is a quantum well and not a wafer's inversion layer. The inverse capacitance includes the carriers' depth in it, and so depends on its thickness, on their sign and density, and on whether the interface holds them. In many such cells they spread through the whole well.", "The k-mesh is too coarse to resolve the subbands away from Γ, or any other valleys, and there is no spin–orbit coupling. Neither effect was tested.", "So small a cell of a glass gives only rough values."], "definitions": "The permittivity is along the film's normal. For a film of thickness t, 1/C per area is t/(ε ε₀) plus this one interface's inverse capacitance, and a capacitor's other interface adds its own. t counts from an arbitrary plane between the two sides, at the height 27.04 Å in the structure below, and each Å by which that plane is moved into the film adds 11.29/ε m²/F. A negative value only means that the film acts thinner than t. The added oxide thickness is the same quantity in Å of SiO₂. The channel's quantum capacitance is left out, and is a further term in series, which can be far larger.", "with_relaxed_ions": {"method": "r²SCAN+rVV10, on 4×4 k-points with 0.026 eV of Fermi–Dirac smearing. A charged sheet over the film draws in 3×10¹² holes per cm², and the values come from a straight line through the potential's change in the film. The ions relax in its field, at 0 K, with the film free along its normal and in shear but clamped in its plane. Constant forces cancel those that the first relaxation left.", "program": "Our DFT code (PAW, 500 eV)", "known_error": "The inverse capacitance depends on the model by several m²/F. Two of CaF₂ on Si(111), with 20 and 30 Å of Si, differ by 3.2. Four of SiO₂ on Si(001), with different bonding, were nearly 5 apart in a trial, which missed our bar of 2.9. The permittivity's error is unknown here. In thicker, unstrained crystalline films on metals it was a median of 4% from measurements, but four of five above 30 were 18 to 110% too high.", "warnings": ["Some of these results are doubtful; see the notes after them."], "why_null": "The film is too thin or uneven for one permittivity, which varies by 8% in its middle. The inverse capacitance's own estimated error is 1.8 m²/F.", "errors_from_the_lines_bend_and_any_leak_alone": {"permittivity": 0.3, "inverse_capacitance_m2_per_F": 2.0}, "static_permittivity": null, "inverse_interface_capacitance_m2_per_F": null, "added_oxide_thickness_A": null, "notes_on_the_results": {"warnings": ["The gate stack's results may be inaccurate because the permittivity varies by 8.2% near the middle of the film. Use a thicker film of one material."]}}, "with_frozen_ions": {"method": "r²SCAN+rVV10, on 4×4 k-points with 0.026 eV of Fermi–Dirac smearing. A charged sheet over the film draws in 3×10¹² holes per cm², and the values come from a straight line through the potential's change in the film. The ions are frozen.", "program": "Our DFT code (PAW, 500 eV)", "known_error": "The inverse capacitance depends on the model by several m²/F. Two of CaF₂ on Si(111), with 20 and 30 Å of Si, differ by 3.2. Four of SiO₂ on Si(001), with different bonding, were nearly 5 apart in a trial, which missed our bar of 2.9. The permittivity's error is unknown here. In thicker, unstrained crystalline films on metals it was 5% too high on average.", "warnings": ["Some of these results are doubtful; see the notes after them."], "why_null": "The film is too thin or uneven for one permittivity, which varies by 4% in its middle. The inverse capacitance's own estimated error is 1.7 m²/F.", "errors_from_the_lines_bend_and_any_leak_alone": {"permittivity": 0.09, "inverse_capacitance_m2_per_F": 2.0}, "electronic_permittivity": null, "inverse_interface_capacitance_m2_per_F": null, "added_oxide_thickness_A": null, "notes_on_the_results": {"warnings": ["The gate stack's results may be inaccurate because the permittivity varies by 4.2% near the middle of the film. Use a thicker film of one material."]}}, "structure": {"about": "As relaxed above.", "cell_in_the_plane_A": [[7.853, 0.0], [0.0, 7.853]], "symbols": "Ge Si Ge Si Si Ge Ge Si Ge Si Si Ge Ge Si Ge Si Ge Si Ge Si Si Ge Ge Si Ge Si Si Ge Ge Si Ge Si Ge Si Ge Si Si Ge Ge Si Ge Si Si Ge Ge Si Ge Si Ge Si Ge Si Si Ge Ge Si Ge Si Si Ge H H H H H H H H Si Si Si Si Si Si Si Si Si Si Si Si Si Si Si Si Si Si Si Si O O O O O O O O O O O O O O O O O O O O O O O O O O O O O O O O O O O O O O O O O O H H H H", "positions_A": "0.22 4.00 26.58; 0.48 7.68 26.86; 3.69 0.06 26.60; 3.43 3.77 26.74; 0.08 5.96 25.29; 7.84 1.82 25.53; 4.01 5.77 25.51; 3.75 1.99 25.24; 2.06 5.89 23.97; 1.82 1.90 23.93; 5.92 5.87 24.05; 5.85 1.96 24.08; 1.96 3.88 22.60; 1.93 7.83 22.58; 5.88 7.82 22.66; 5.88 3.93 22.68; 7.80 3.95 21.24; 7.83 7.79 21.25; 3.90 0.02 21.24; 3.96 3.87 21.27; 7.79 5.89 19.85; 0.01 1.92 19.88; 3.94 5.84 19.89; 3.92 1.97 19.86; 1.93 5.89 18.50; 1.98 1.93 18.50; 5.88 5.85 18.47; 5.87 1.97 18.48; 1.97 3.89 17.12; 1.94 0.00 17.12; 5.90 7.82 17.10; 5.86 3.93 17.10; 7.83 3.94 15.72; 0.02 7.82 15.73; 3.89 0.01 15.73; 3.93 3.89 15.73; 7.83 5.90 14.35; 0.02 1.93 14.35; 3.94 5.86 14.35; 3.90 1.97 14.34; 1.94 5.90 12.96; 1.98 1.93 12.96; 5.91 5.86 12.97; 5.86 1.97 12.97; 1.98 3.90 11.59; 1.94 0.01 11.58; 5.91 7.82 11.59; 5.87 3.94 11.59; 7.83 3.94 10.21; 0.02 7.83 10.21; 3.90 0.01 10.21; 3.94 3.90 10.21; 7.84 5.90 8.83; 0.02 1.93 8.82; 3.95 5.86 8.82; 3.91 1.98 8.83; 1.94 5.91 7.47; 1.98 1.94 7.47; 5.91 5.87 7.47; 5.87 1.99 7.47; 1.97 4.72 6.50; 1.94 7.11 6.50; 1.99 3.07 6.56; 1.96 0.82 6.56; 5.91 7.00 6.56; 5.89 4.74 6.56; 5.89 0.79 6.50; 5.87 3.18 6.50; 5.59 0.61 36.10; 1.81 5.02 36.07; 6.19 0.51 28.79; 4.86 5.59 36.07; 4.87 7.19 40.65; 4.15 3.42 29.70; 2.11 0.47 41.19; 5.76 4.73 38.89; 4.80 1.81 38.73; 5.60 4.86 33.15; 2.43 3.63 41.51; 0.77 7.87 35.65; 1.69 1.28 38.39; 3.11 5.71 31.40; 1.53 2.65 34.16; 7.02 3.48 29.40; 4.49 2.09 33.56; 0.89 4.16 38.88; 0.43 4.40 31.97; 4.26 0.57 30.95; 1.90 3.97 27.22; 5.71 4.95 37.29; 3.18 7.22 30.82; 5.17 0.74 39.88; 5.74 1.48 37.45; 2.03 7.78 27.35; 4.25 3.43 28.08; 3.41 4.90 35.98; 1.28 6.37 35.33; 7.17 4.36 28.06; 3.25 1.70 38.29; 5.66 5.33 34.70; 3.37 7.30 41.27; 7.02 7.91 35.62; 1.94 4.27 40.10; 7.30 4.70 39.37; 4.92 1.56 35.01; 1.44 0.38 39.71; 0.60 3.10 32.92; 5.64 3.80 30.19; 3.72 1.95 30.25; 6.98 5.25 32.42; 1.29 1.11 34.57; 1.23 3.67 35.39; 0.77 2.61 38.43; 1.31 0.40 37.11; 1.37 5.06 37.63; 7.35 7.42 28.14; 1.69 5.42 32.12; 5.50 3.25 33.07; 2.60 2.01 41.41; 4.64 7.17 36.34; 3.05 2.79 33.65; 3.20 4.61 30.21; 4.33 5.55 32.45; 4.97 5.92 39.64; 4.87 0.47 27.87; 4.51 0.87 32.52; 6.96 1.94 28.91; 5.08 3.30 39.26; 0.33 3.83 30.46; 5.67 0.10 30.27; 1.13 0.07 42.21; 3.74 4.20 41.86; 1.40 3.92 42.54; 5.85 7.03 41.73"}, "run_times": ["r²SCAN+rVV10 relaxation of the stack in our DFT code (134 atoms): 468 s on 16 vCPUs (AMD EPYC).", "r²SCAN+rVV10 gating of the stack with frozen ions in our DFT code (134 atoms): 647 s on 16 vCPUs (AMD EPYC).", "r²SCAN+rVV10 gating of the stack with relaxed ions in our DFT code (134 atoms): 3,047 s on 32 vCPUs (AMD EPYC)."]}